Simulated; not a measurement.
{"material": "I4/mmm Ba₄As₂O(001) on P-4m2 AlGaAs₂(001) [zincblende (100)]", "family": "junctions of semiconductors and insulators", "design": {"substrate": "AlGaAs2", "film": "Ba4As2O", "fit": 1}, "method": "One abrupt interface between two stoichiometric slabs in vacuum, at 0 K, with the film strained to the substrate. Indices are on the axes of each space group's standard setting. Each crystal was relaxed beforehand in r²SCAN+rVV10 in VASP. The learned potential PET-MAD ranked its faces and endings, and with D3 chose the arrangement, and but for magnetic metals and some other magnets set the film's thinning and inner displacements and each slab's far face, which DFT holds as they are. r²SCAN+rVV10 in our DFT code (PAW, 480 eV, dipole correction) relaxed up to 6 Å on each side of the interface, and the same atoms of each slab alone, for up to three pairs of endings. The values are those of the pair with the highest work of separation less the cost of its two cuts, which is the potential's less what the bare slabs gain in DFT. Band edges are those of the unstrained bulk crystals in HSE06, plus any spin–orbit shift from r²SCAN in VASP, lined up by the atoms' potentials in each slab's middle, and followed to the interface along any field there.", "check_against_measurements": {"summary": "The valence offsets were compared with published measurements on 103 pairs, whatever face was measured, and the conduction offsets on 40, many of them derived from measured gaps. They were 0.91 and 0.93 eV off (root mean square). Half of the valence offsets were within 0.38 eV, but 19 missed by over 1 eV, and the worst by 3.9 eV. Sorted afterwards, those with a face that is said to be made neutral by a partly filled plane, or with a warning of a field, did no better than predicting no change, and those with a gap of over 6 eV were about 1.2 eV off. The work and the dipole are unchecked. About a fifth of the library was added after this comparison: most of its magnets, ordered alloys and semimetals, every crystal of over 24 atoms, and those with Pr, Nd or a noble gas.", "properties": {"valence offset": {"bar": "missed, with a mean error in a change of 0.92 eV, against a bar of 0.35 and 1.76 for predicting no change", "least_change_taken_as_resolved": "0.95 eV"}, "conduction offset": {"bar": "missed, with a mean error in a change of 0.70 eV, against a bar of 0.35 and 1.42 for predicting no change", "least_change_taken_as_resolved": "0.95 eV"}}}, "warnings": ["Under this face, AlGaAs₂'s ordered cell has planes with unlike shares of Ga and Al, where a random alloy's are alike. So its bare levels and the values belong to this ordering and ending, and needn't be the alloy's.", "AlGaAs₂ is a small ordered cell, which stands for a crystal whose mixed atoms are usually disordered. Its gap and band edges may differ from a random one's by a few tenths of an eV.", "Nothing tests how far the two crystals would react in time, or whether this interface could be grown. Other faces, endings or oxygen contents can give very different values."], "caution": "Some of these results are doubtful; see the notes after them.", "substrate": {"formula": "AlGaAs2", "space_group": "P-4m2", "lattice_lengths_A": [3.996, 3.996, 5.672], "face": "(001)", "cells_in_the_ending": 2, "outer_planes_before_relaxing": "Ga, As₂ at 1.4 Å, Al₂ at 2.8 Å", "on_the_relaxed_bare_face": "each element's outermost atom lies at a depth of 0.0 Å for Ga, 0.1 Å for As and 1.6 Å for Al", "hse06_gap_eV": 1.75, "r2scan_rvv10_gap_without_spin_orbit_coupling_eV": 1.46, "spin_orbit_coupling_included": true, "bare_ionisation_energy_eV": 5.21, "bare_electron_affinity_eV": 3.46}, "film": {"formula": "Ba4As2O", "space_group": "I4/mmm", "lattice_lengths_A": [5.136, 5.136, 17.242], "face": "(001)", "cells_in_the_ending": 1, "outer_planes_before_relaxing": "Ba, As at 0.7 Å", "on_the_relaxed_bare_face": "each element's outermost atom lies at a depth of 0.0 Å for Ba, 0.7 Å for As and 2.5 Å for O", "note": "The lattice lengths are the unstrained crystal's, and the bare levels the strained film's.", "hse06_gap_eV": 1.13, "r2scan_rvv10_gap_without_spin_orbit_coupling_eV": 0.94, "spin_orbit_coupling_included": true, "bare_ionisation_energy_eV": 3.18, "bare_electron_affinity_eV": 2.05}, "fit": "5 cells of Ba₄As₂O(001) on 8 of AlGaAs₂(001), with [120] along [110], in 127.7 Å² and 233 atoms; the film is strained by −1.6% and −1.6% in the plane and +1.1% along its normal", "values": {"valence_offset_eV": 0.2, "conduction_offset_eV": -0.42, "work_of_separation_J_per_m2": 0.95, "shortest_distance_across_A": 2.44, "interface_dipole_eV": -1.83, "alignment": "straddling (type I), with the lower conduction edge in Ba₄As₂O and the higher valence edge in Ba₄As₂O"}, "standard_errors": {}, "definitions": {"valence_offset_eV": "The film's valence edge less the substrate's.", "conduction_offset_eV": "The film's conduction edge less the substrate's.", "work_of_separation_J_per_m2": "The energy to part the interface into two relaxed slabs, with the film still strained.", "shortest_distance_across_A": "The shortest distance between an atom of the substrate and one of the film.", "interface_dipole_eV": "How far joining raises the film's levels against the substrate's, from where a common vacuum level puts them."}, "search": ["the learned potential PET-MAD, with D3's dispersion, relaxed 32 placings, and has a work of separation of 0.96 J/m² for this one", "AlGaAs₂(001) is made neutral by a partly filled outer plane, and ends, before relaxing and in 2 cells of its face, in Ga, As₂ at 1.4 Å, Al₂ at 2.8 Å", "Ba₄As₂O ends, before relaxing and in one cell of its face, in Ba, As at 0.7 Å", "AlGaAs₂'s indices are on its ordered cell's axes, and its (001) is the (100) face of its parent zincblende"], "other_endings": [], "bonding": "shortest distance across 2.44 Å (As–Ga, the film's atom first); contacts within 1.17 times their covalent radii and 0.7 Å of both atoms' shortest: As–Ga 3.1 per nm² at 2.44–2.47 Å, Ba–As 7.8 per nm² at 3.14–3.25 Å", "structure": {"cell_A": [[7.992, 7.992, 0.0], [-7.992, 7.992, 0.0], [0.0, 0.0, 60.48]], "symbols": "Ga As As Al Al As As Ga Ga As As Al Al As As Ga Ga As As Al Al As As Ga Ga As As Al Al As As Ga Ga As As Al Al As As Ga Ga As As Al Al As As Ga Ga As As Al Al As As Ga Ga As As Al Al As As Ga Ga As As Al Al As As Ga Ga As As Al Al As As Ga Ga As As Al Al As As Ga Ga As As Al Al As As Ga Ga As As Al Al As As Ga Ga As As Al Al As As Ga Ga As As Al Al As As Ga Ga As As Al Al As As Ga Ba As Ba Ba O As Ba Ba As Ba Ba O As Ba Ba As Ba Ba O As Ba Ba As Ba Ba O As Ba Ba As Ba Ba O As Ba Ba As Ba Ba O As Ba Ba As Ba Ba O As Ba Ba As Ba Ba O As Ba Ba As Ba Ba O As Ba Ba As Ba Ba O As Ba Ba As Ba Ba O As Ba Ba As Ba Ba O As Ba Ba As Ba Ba O As Ba Ba As Ba Ba O As Ba Ba As Ba Ba O As Ba", "substrate_atoms": 128, "positions_from_the_learned_potential_A": [[7.99, 7.99, 6.99], [0.0, 5.71, 7.04], [-0.0, 2.28, 7.03], [-2.0, 5.99, 8.53], [5.99, 9.99, 8.53], [2.0, 3.99, 9.97], [-2.0, 3.99, 9.97], [0.0, 0.0, 11.38], [0.0, 4.0, 11.38], [0.0, 5.99, 12.8], [0.0, 2.0, 12.8], [-2.0, 5.99, 14.22], [-2.0, 2.0, 14.22], [2.0, 4.0, 15.63], [-2.0, 4.0, 15.63], [0.0, 0.0, 17.05], [0.0, 4.0, 17.05], [0.0, 5.99, 18.47], [0.0, 2.0, 18.47], [-2.0, 5.99, 19.89], [-2.0, 2.0, 19.89], [2.0, 4.0, 21.3], [-2.0, 4.0, 21.3], [0.0, 0.0, 22.7], [-0.01, 4.04, 22.73], [0.01, 6.02, 24.21], [-0.05, 2.01, 24.08], [-2.03, 6.14, 25.57], [5.91, 10.06, 25.46], [1.94, 3.72, 27.15], [-2.39, 4.06, 26.87], [-0.4, 3.53, 28.02], [4.0, 11.99, 6.99], [-4.0, 9.7, 7.04], [-4.0, 6.28, 7.03], [-6.0, 9.99, 8.53], [2.0, 13.98, 8.53], [-1.99, 7.99, 9.97], [-6.0, 7.99, 9.97], [-4.0, 4.0, 11.38], [-4.0, 7.99, 11.38], [-4.0, 9.99, 12.8], [-4.0, 5.99, 12.8], [2.0, 2.0, 14.22], [-5.99, 5.99, 14.22], [-2.0, 7.99, 15.63], [-5.99, 7.99, 15.63], [-4.0, 4.0, 17.05], [-4.0, 7.99, 17.05], [-4.0, 9.99, 18.47], [-4.0, 5.99, 18.47], [2.0, 2.0, 19.89], [-5.99, 5.99, 19.89], [-2.0, 7.99, 21.3], [-5.99, 7.99, 21.3], [-4.0, 4.0, 22.71], [-3.99, 8.06, 22.72], [-4.0, 10.03, 24.21], [-3.94, 6.04, 24.07], [1.9, 1.9, 25.52], [-5.91, 5.93, 25.45], [-2.07, 8.18, 27.16], [-6.3, 7.86, 26.9], [-4.39, 8.68, 28.04], [4.0, 4.0, 6.99], [4.0, 9.7, 7.04], [3.99, 6.28, 7.03], [2.0, 9.99, 8.53], [2.0, 5.99, 8.53], [6.0, 7.99, 9.97], [1.99, 7.99, 9.97], [4.0, 4.0, 11.38], [4.0, 7.99, 11.38], [4.0, 9.99, 12.8], [4.0, 5.99, 12.8], [2.0, 9.99, 14.22], [2.0, 5.99, 14.22], [5.99, 7.99, 15.63], [2.0, 7.99, 15.63], [4.0, 4.0, 17.05], [4.0, 7.99, 17.05], [4.0, 9.99, 18.47], [4.0, 5.99, 18.47], [2.0, 9.99, 19.89], [2.0, 5.99, 19.89], [5.99, 7.99, 21.3], [2.0, 7.99, 21.3], [4.0, 4.0, 22.74], [3.99, 7.93, 22.72], [3.94, 9.94, 24.07], [3.99, 5.95, 24.21], [2.03, 9.85, 25.58], [1.99, 5.82, 25.67], [6.3, 8.12, 26.9], [2.07, 7.81, 27.16], [4.4, 7.31, 28.04], [-0.0, 7.99, 6.99], [0.0, 13.7, 7.04], [-0.0, 10.27, 7.03], [-2.0, 13.98, 8.53], [-2.0, 9.99, 8.53], [2.0, 11.98, 9.97], [-2.0, 11.99, 9.97], [0.0, 7.99, 11.38], [0.0, 11.99, 11.38], [0.0, 13.99, 12.8], [0.0, 9.99, 12.8], [-2.0, 13.99, 14.22], [-2.0, 9.99, 14.22], [2.0, 11.99, 15.63], [-2.0, 11.99, 15.63], [0.0, 7.99, 17.05], [0.0, 11.99, 17.05], [0.0, 13.99, 18.47], [0.0, 9.99, 18.47], [-2.0, 13.99, 19.89], [-2.0, 9.99, 19.89], [2.0, 11.99, 21.3], [-2.0, 11.99, 21.3], [0.0, 7.99, 22.75], [0.01, 11.95, 22.73], [0.05, 13.97, 24.09], [-0.01, 9.97, 24.21], [6.08, 6.09, 25.51], [-1.99, 10.16, 25.66], [2.38, 11.93, 26.86], [-1.95, 12.27, 27.15], [0.39, 12.47, 28.03], [-1.6, 11.22, 53.49], [-0.0, 8.01, 52.74], [-2.4, 8.81, 50.47], [0.79, 10.41, 50.47], [-1.6, 11.21, 50.93], [-0.0, 8.0, 47.94], [-1.6, 11.2, 47.26], [-0.0, 8.01, 44.66], [-1.6, 11.2, 43.98], [0.79, 10.4, 41.6], [-2.4, 8.81, 41.6], [-0.0, 8.01, 41.6], [-1.6, 11.2, 39.23], [-0.0, 8.01, 38.55], [-1.6, 11.2, 35.94], [-0.0, 8.01, 35.26], [-2.42, 8.73, 33.03], [0.73, 10.41, 32.94], [-1.68, 11.21, 33.29], [-0.0, 8.0, 30.85], [-1.71, 10.31, 29.56], [3.19, 9.62, 53.49], [4.79, 6.41, 52.74], [2.39, 7.21, 50.47], [5.59, 8.81, 50.47], [3.2, 9.61, 50.93], [4.79, 6.41, 47.94], [3.19, 9.61, 47.26], [4.79, 6.41, 44.66], [3.2, 9.6, 43.98], [5.59, 8.81, 41.6], [2.39, 7.21, 41.6], [4.79, 6.41, 41.6], [3.19, 9.6, 39.23], [4.79, 6.41, 38.55], [3.19, 9.61, 35.94], [4.79, 6.41, 35.26], [2.41, 7.28, 33.04], [5.63, 8.93, 32.82], [3.22, 9.68, 33.32], [4.65, 6.81, 30.42], [2.84, 10.01, 29.36], [-3.2, 6.42, 53.49], [-1.6, 3.21, 52.74], [-4.0, 4.02, 50.47], [-0.8, 5.61, 50.47], [-3.2, 6.41, 50.93], [-1.6, 3.21, 47.94], [-3.2, 6.41, 47.26], [-1.6, 3.21, 44.66], [-3.2, 6.41, 43.98], [-0.8, 5.61, 41.6], [-4.0, 4.01, 41.6], [-1.6, 3.21, 41.6], [-3.2, 6.41, 39.23], [-1.6, 3.21, 38.55], [-3.2, 6.41, 35.94], [-1.6, 3.21, 35.26], [-4.01, 4.01, 32.94], [-0.74, 5.59, 32.94], [-3.23, 6.33, 33.32], [-1.08, 3.28, 30.39], [-2.85, 5.98, 29.36], [1.6, 4.82, 53.49], [-4.8, 9.6, 52.74], [0.79, 2.42, 50.47], [3.99, 4.01, 50.47], [1.6, 4.81, 50.93], [-4.8, 9.6, 47.94], [1.59, 4.81, 47.26], [-4.8, 9.61, 44.66], [1.6, 4.81, 43.98], [3.99, 4.01, 41.6], [0.79, 2.41, 41.6], [-4.8, 9.6, 41.6], [1.59, 4.81, 39.23], [-4.8, 9.61, 38.55], [1.6, 4.81, 35.94], [-4.8, 9.6, 35.26], [0.93, 2.38, 32.91], [3.99, 4.01, 32.72], [1.68, 4.8, 33.29], [-4.66, 9.19, 30.42], [1.71, 5.68, 29.56], [-0.0, 0.03, 53.49], [1.59, 12.8, 52.74], [-0.81, 13.61, 50.47], [-5.6, 7.21, 50.47], [-0.0, 0.02, 50.93], [1.59, 12.8, 47.94], [-0.0, 0.02, 47.26], [1.6, 12.8, 44.66], [-0.0, 0.01, 43.98], [-5.6, 7.21, 41.6], [-0.8, 13.6, 41.6], [1.59, 12.8, 41.6], [-0.0, 0.01, 39.23], [1.59, 12.8, 38.55], [-0.0, 0.02, 35.94], [1.6, 12.8, 35.26], [-0.94, 13.63, 32.91], [-5.64, 7.09, 32.82], [-0.0, 0.02, 33.19], [1.07, 12.72, 30.4], [-0.0, 0.02, 29.58]], "relaxed_positions_A": [[7.99, 7.99, 6.99], [0.0, 5.71, 7.04], [-0.0, 2.28, 7.03], [-2.0, 5.99, 8.53], [5.99, 9.99, 8.53], [2.0, 3.99, 9.97], [-2.0, 3.99, 9.97], [0.0, 0.0, 11.38], [0.0, 4.0, 11.38], [0.0, 5.99, 12.8], [0.0, 2.0, 12.8], [-2.0, 5.99, 14.22], [-2.0, 2.0, 14.22], [2.0, 4.0, 15.63], [-2.0, 4.0, 15.63], [0.0, 0.0, 17.05], [0.0, 4.0, 17.05], [0.0, 5.99, 18.47], [0.0, 2.0, 18.47], [-2.0, 5.99, 19.89], [-2.0, 2.0, 19.89], [2.0, 4.0, 21.3], [-2.0, 4.0, 21.3], [0.0, -0.0, 22.69], [-0.01, 4.04, 22.73], [0.02, 6.03, 24.2], [-0.06, 2.01, 24.08], [-2.03, 6.15, 25.56], [5.91, 10.07, 25.45], [1.96, 3.72, 27.14], [-2.34, 4.08, 26.86], [-0.38, 3.51, 28.05], [4.0, 11.99, 6.99], [-4.0, 9.7, 7.04], [-4.0, 6.28, 7.03], [-6.0, 9.99, 8.53], [2.0, 13.98, 8.53], [-1.99, 7.99, 9.97], [-6.0, 7.99, 9.97], [-4.0, 4.0, 11.38], [-4.0, 7.99, 11.38], [-4.0, 9.99, 12.8], [-4.0, 5.99, 12.8], [2.0, 2.0, 14.22], [-5.99, 5.99, 14.22], [-2.0, 7.99, 15.63], [-5.99, 7.99, 15.63], [-4.0, 4.0, 17.05], [-4.0, 7.99, 17.05], [-4.0, 9.99, 18.47], [-4.0, 5.99, 18.47], [2.0, 2.0, 19.89], [-5.99, 5.99, 19.89], [-2.0, 7.99, 21.3], [-5.99, 7.99, 21.3], [-4.0, 4.0, 22.7], [-3.99, 8.06, 22.72], [-4.0, 10.04, 24.2], [-3.94, 6.04, 24.06], [1.89, 1.89, 25.52], [-5.91, 5.92, 25.46], [-2.07, 8.19, 27.14], [-6.27, 7.84, 26.91], [-4.39, 8.72, 28.05], [4.0, 4.0, 6.99], [4.0, 9.7, 7.04], [3.99, 6.28, 7.03], [2.0, 9.99, 8.53], [2.0, 5.99, 8.53], [6.0, 7.99, 9.97], [1.99, 7.99, 9.97], [4.0, 4.0, 11.38], [4.0, 7.99, 11.38], [4.0, 9.99, 12.8], [4.0, 5.99, 12.8], [2.0, 9.99, 14.22], [2.0, 5.99, 14.22], [5.99, 7.99, 15.63], [2.0, 7.99, 15.63], [4.0, 4.0, 17.05], [4.0, 7.99, 17.05], [4.0, 9.99, 18.47], [4.0, 5.99, 18.47], [2.0, 9.99, 19.89], [2.0, 5.99, 19.89], [5.99, 7.99, 21.3], [2.0, 7.99, 21.3], [4.0, 4.0, 22.73], [3.99, 7.93, 22.72], [3.94, 9.95, 24.06], [4.0, 5.95, 24.2], [2.03, 9.84, 25.56], [1.99, 5.81, 25.66], [6.27, 8.14, 26.91], [2.07, 7.79, 27.14], [4.39, 7.27, 28.05], [-0.0, 7.99, 6.99], [0.0, 13.7, 7.04], [-0.0, 10.27, 7.03], [-2.0, 13.98, 8.53], [-2.0, 9.99, 8.53], [2.0, 11.98, 9.97], [-2.0, 11.99, 9.97], [0.0, 7.99, 11.38], [0.0, 11.99, 11.38], [0.0, 13.99, 12.8], [0.0, 9.99, 12.8], [-2.0, 13.99, 14.22], [-2.0, 9.99, 14.22], [2.0, 11.99, 15.63], [-2.0, 11.99, 15.63], [0.0, 7.99, 17.05], [0.0, 11.99, 17.05], [0.0, 13.99, 18.47], [0.0, 9.99, 18.47], [-2.0, 13.99, 19.89], [-2.0, 9.99, 19.89], [2.0, 11.99, 21.3], [-2.0, 11.99, 21.3], [0.0, 7.99, 22.74], [0.01, 11.95, 22.73], [0.06, 13.97, 24.08], [-0.02, 9.96, 24.2], [6.1, 6.1, 25.51], [-1.99, 10.18, 25.66], [2.34, 11.9, 26.87], [-1.96, 12.27, 27.14], [0.38, 12.49, 28.05], [-1.6, 11.21, 53.49], [-0.01, 8.0, 52.73], [-2.41, 8.81, 50.46], [0.79, 10.4, 50.47], [-1.6, 11.2, 50.92], [-0.01, 8.0, 47.94], [-1.6, 11.2, 47.26], [-0.01, 8.0, 44.65], [-1.6, 11.2, 43.97], [0.79, 10.4, 41.6], [-2.4, 8.8, 41.6], [-0.01, 8.0, 41.59], [-1.6, 11.2, 39.22], [-0.01, 8.0, 38.54], [-1.6, 11.2, 35.94], [-0.0, 8.0, 35.26], [-2.4, 8.73, 33.06], [0.74, 10.4, 32.94], [-1.68, 11.2, 33.27], [0.0, 8.0, 30.86], [-1.71, 10.3, 29.57], [3.19, 9.61, 53.49], [4.79, 6.4, 52.73], [2.39, 7.21, 50.46], [5.59, 8.81, 50.47], [3.19, 9.61, 50.92], [4.79, 6.4, 47.94], [3.19, 9.6, 47.26], [4.79, 6.41, 44.65], [3.19, 9.6, 43.97], [5.59, 8.8, 41.6], [2.39, 7.2, 41.6], [4.79, 6.41, 41.59], [3.19, 9.6, 39.22], [4.79, 6.41, 38.54], [3.19, 9.6, 35.94], [4.79, 6.41, 35.26], [2.4, 7.28, 33.06], [5.62, 8.9, 32.84], [3.22, 9.67, 33.31], [4.66, 6.8, 30.43], [2.91, 9.99, 29.37], [-3.2, 6.42, 53.49], [-1.6, 3.21, 52.73], [-4.0, 4.01, 50.46], [-0.81, 5.61, 50.47], [-3.2, 6.41, 50.92], [-1.6, 3.21, 47.94], [-3.2, 6.41, 47.26], [-1.6, 3.21, 44.65], [-3.2, 6.41, 43.97], [-0.81, 5.61, 41.6], [-4.0, 4.01, 41.6], [-1.6, 3.21, 41.59], [-3.2, 6.4, 39.22], [-1.6, 3.21, 38.54], [-3.2, 6.41, 35.94], [-1.6, 3.21, 35.26], [-4.01, 4.01, 32.96], [-0.75, 5.6, 32.93], [-3.23, 6.33, 33.31], [-1.12, 3.26, 30.39], [-2.95, 5.98, 29.35], [1.59, 4.82, 53.49], [-4.8, 9.6, 52.73], [0.79, 2.41, 50.46], [3.99, 4.01, 50.47], [1.6, 4.81, 50.92], [-4.8, 9.6, 47.94], [1.59, 4.81, 47.26], [-4.8, 9.6, 44.65], [1.6, 4.81, 43.97], [3.99, 4.01, 41.6], [0.79, 2.41, 41.6], [-4.8, 9.6, 41.59], [1.59, 4.8, 39.22], [-4.8, 9.6, 38.54], [1.59, 4.81, 35.94], [-4.8, 9.6, 35.26], [0.91, 2.39, 32.94], [3.99, 4.01, 32.72], [1.67, 4.8, 33.27], [-4.66, 9.21, 30.42], [1.7, 5.69, 29.57], [-0.0, 0.02, 53.49], [1.59, 12.8, 52.73], [-0.81, 13.6, 50.46], [-5.6, 7.21, 50.47], [-0.0, 0.02, 50.92], [1.59, 12.8, 47.94], [-0.01, 0.01, 47.26], [1.59, 12.8, 44.65], [-0.0, 0.01, 43.97], [-5.6, 7.2, 41.6], [-0.81, 13.6, 41.6], [1.59, 12.8, 41.59], [-0.01, 0.01, 39.22], [1.59, 12.8, 38.54], [-0.01, 0.01, 35.94], [1.6, 12.8, 35.26], [-0.92, 13.62, 32.94], [-5.63, 7.11, 32.85], [-0.0, 0.01, 33.18], [1.13, 12.75, 30.39], [-0.0, 0.01, 29.59]], "largest_force_eV_per_A": 0.046}, "notes_on_the_results": {"known_limit": "Our DFT code often warns that a k-mesh, which is shifted off Γ, lacks the crystal's symmetry. For 107 bulk crystals with that warning, the HSE06 gaps were within 0.1 eV of VASP's. Its effect on the slabs is untested. ", "warnings": ["AlGaAs₂'s bare levels, and so the dipole, are those of its partly filled plane, and may be far from a real surface's. So may the line-up, where the crystals hardly bond.", "The crystals have begun to react or mix, and the values include that. These atoms have lost at least half of their shortest bonds to their own crystal, and are bonded to the other: 1 Ba of Ba₄As₂O (from O to As).", "Alone, the slab of AlGaAs₂ has rearranged, moving an atom of Ga by 1.2 Å. Its bare levels are that slab's, and the work is measured against it."]}, "run_times": ["structure search with the learned potential PET-MAD and D3 (233 atoms): 482 s on 16 vCPUs (AMD EPYC).", "r²SCAN+rVV10 potentials and edges of a bulk crystal in our DFT code, 2 runs (4 to 7 atoms): 6 to 7 s each on 16 vCPUs (AMD EPYC, Intel Xeon).", "HSE06 band edges of a bulk crystal in our DFT code, 2 runs (4 to 7 atoms): 9 to 10 s each on 16 vCPUs (AMD EPYC).", "r²SCAN+rVV10 relaxation of a slab in our DFT code, 3 runs (105 to 233 atoms): 75 to 959 s each on 16 vCPUs (AMD EPYC, Intel Xeon).", "r²SCAN+rVV10 single point of a slab in our DFT code, 3 runs (105 to 233 atoms): 40 to 461 s each on 16 vCPUs (AMD EPYC, Intel Xeon)."]}